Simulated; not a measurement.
{"formula": "Zr9Al4O3", "space_group": "P6_3/mmc", "property": "plasma frequency and Fermi velocity", "method": {"name": "r²SCAN", "program": "The DFT code and BoltzTraP2 26.3.1", "known_error": "In our tests on 28 metals, its plasma frequencies missed the measured ones by 13% in the median and were mostly too high, most of all in the magnets Fe and FeSn, at 1.7 and 2.6 times the measured."}, "notes": ["BoltzTraP2 interpolated the bands from 1456 irreducible k-points. The sums over the Fermi surface are at 300 K, without spin–orbit coupling. The plasma frequency is Drude's, unscreened. All electrons are taken to have one mean free path λ, which isn't calculated. Correlations that make electrons heavier are left out."], "values": {"plasma_frequency_eV": 1.76, "rms_fermi_velocity_1e5_m_per_s": 1.66, "resistivity_times_mean_free_path_1e-16_ohm_m2": 29.9, "lowest_plasma_frequency_eV": 1.59, "highest_plasma_frequency_eV": 1.84, "resistivity_times_mean_free_path_along_best_axis_1e-16_ohm_m2": 27.2, "resistivity_times_mean_free_path_along_worst_axis_1e-16_ohm_m2": 37.4}, "structure": {"cell": {"a": 8.584, "c": 8.484}, "sites": [["Zr", "6h", 0.4507, 0.9014, 0.25], ["Zr", "12k", 0.2083, 0.4166, 0.5662], ["Al", "2a", 0, 0, 0], ["Al", "6h", 0.1128, 0.2256, 0.25], ["O", "6g", 0.5, 0, 0]], "relaxed_in": "r²SCAN", "starting_structure": "a guess, made by putting other elements into another crystal's structure, and relaxing or resizing it with learned potentials"}, "ground_state": {"method": "r²SCAN", "program": "dft", "energy_above_hull_meV_per_atom": 12, "magnetic_order": "none"}, "notes_on_the_results": {"notes": ["The plasma frequency is 1.84 eV in the ab plane and 1.59 along c, with a root mean square of 1.76. On their own k-mesh, these sums have 0.73 states per eV and atom at the Fermi level.", "The resistivity times λ is 27.2 × 10⁻¹⁶ Ω m² in the ab plane and 37.4 along c, with a harmonic mean of 29.9."]}, "run_times": {"this_property": ["r²SCAN single point with band energies, 12 runs (32 atoms, 5×5×5 k-mesh): from 13 s (bands at 28 k-points) to 1.9 min (bands at 728 k-points) on 16 vCPUs (AMD EPYC), summing to 14 min.", "BoltzTraP2, band interpolation and Boltzmann transport, 6 runs (32 atoms, 12 bands): from 3 s (28 irreducible k-points) to 22 s (1,456 irreducible k-points) on 4 vCPUs (AMD EPYC), summing to 40 s.", "Together these used 3.7 vCPU-hours."]}}